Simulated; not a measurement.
{"series": "The cleavage of bcc Mo on (1 0 0), with guests on Mo sites, 1 in 4 cells", "what_changes": "the guest", "about": "These values are gathered from the members' own records, and the series may have further members that aren't given here. A pair of members is compared in the methods that have both. The methods disagree on it if two put it in opposite orders, each by more than any stated margin, and it's otherwise too close to tell if one is within that margin. Signs are counted likewise. A percentage is null where the mean size is within the margin. Agreement between methods doesn't show that they're right.", "quantities": [{"quantity": "the change in the relaxed work of separation, in eV for each guest", "methods_and_checks": ["The work of separation is the energy to part the crystal at a cut, per unit area, and so is the sum of the two new faces' energies. The rigid one moves the two sides apart with no atom relaxed, and the traction is its slope with the opening. The relaxed work's change for each guest is the guest's energy on the new face less that in the crystal, which is the segregation energy in Rice and Wang's theory of embrittlement. A negative one weakens the crystal. The number of guests is fixed, as in a fast fracture, and every cell is neutral. r²SCAN relaxed a member in VASP 6.6.1 (a patched build), and any other functional is a single point on its structures, strained to its own lattice but for HSE06 and r²SCAN+rVV10. On the cases calculated so far, the main method missed its check against published measurements, most of them taken from abstracts or at second hand: against solutes' measured enthalpies of segregation to elements' surfaces, the sign was right in 63 of 69. The size was off by 85% (0.33 eV) at the median of 30, and typically 1.7 times the measured one, and the order was right in 87% of the pairs whose measurements differ by over 30%."], "members": [{"member": "Li", "note": "From either of two starts, a single point for PBEsol's value kept under half the moments of the state that it repeats, so it may be another magnetic state's. From either of two starts, a single point for RPBE's value kept under half the moments of the state that it repeats, so it may be another magnetic state's. r²SCAN gave the host's atoms at the faces moments of up to 1.14 μB, though the crystal isn't a magnet. It tends to overstate metals' magnetism.", "r2SCAN": -2.56, "PBEsol": -2.56, "RPBE": -2.29, "r2SCAN+rVV10": -2.69}, {"member": "Be", "note": "From either of two starts, a single point for PBEsol's value kept under half the moments of the state that it repeats, so it may be another magnetic state's. From either of two starts, a single point for RPBE's value kept under half the moments of the state that it repeats, so it may be another magnetic state's. r²SCAN gave the host's atoms at the faces moments of up to 1.1 μB, though the crystal isn't a magnet. It tends to overstate metals' magnetism.", "r2SCAN": -1.53, "PBEsol": -1.49, "RPBE": -1.35, "r2SCAN+rVV10": -1.61}, {"member": "Mg", "note": "From either of two starts, a single point for PBEsol's value kept under half the moments of the state that it repeats, so it may be another magnetic state's. From either of two starts, a single point for RPBE's value kept under half the moments of the state that it repeats, so it may be another magnetic state's. r²SCAN gave the host's atoms at the faces moments of up to 1.11 μB, though the crystal isn't a magnet. It tends to overstate metals' magnetism.", "r2SCAN": -2.29, "PBEsol": -2.46, "RPBE": -2.18, "r2SCAN+rVV10": -2.42}, {"member": "Al", "note": "From either of two starts, a single point for PBEsol's value kept under half the moments of the state that it repeats, so it may be another magnetic state's. From either of two starts, a single point for RPBE's value kept under half the moments of the state that it repeats, so it may be another magnetic state's. r²SCAN gave the host's atoms at the faces moments of up to 0.95 μB, though the crystal isn't a magnet. It tends to overstate metals' magnetism.", "r2SCAN": -1.23, "PBEsol": -1.34, "RPBE": -1.16, "r2SCAN+rVV10": -1.32}, {"member": "Si", "note": "From either of two starts, a single point for PBEsol's value kept under half the moments of the state that it repeats, so it may be another magnetic state's. From either of two starts, a single point for RPBE's value kept under half the moments of the state that it repeats, so it may be another magnetic state's. r²SCAN gave the host's atoms at the faces moments of up to 0.74 μB, though the crystal isn't a magnet. It tends to overstate metals' magnetism.", "r2SCAN": -1.33, "PBEsol": -1.27, "RPBE": -1.23, "r2SCAN+rVV10": -1.38}, {"member": "P", "note": "From either of two starts, a single point for PBEsol's value kept under half the moments of the state that it repeats, so it may be another magnetic state's. From either of two starts, a single point for RPBE's value kept under half the moments of the state that it repeats, so it may be another magnetic state's. r²SCAN gave the host's atoms at the faces moments of up to 0.74 μB, though the crystal isn't a magnet. It tends to overstate metals' magnetism.", "r2SCAN": -2.24, "PBEsol": -1.99, "RPBE": -2.05, "r2SCAN+rVV10": -2.26}, {"member": "S", "note": "From either of two starts, a single point for PBEsol's value kept under half the moments of the state that it repeats, so it may be another magnetic state's. From either of two starts, a single point for RPBE's value kept under half the moments of the state that it repeats, so it may be another magnetic state's. r²SCAN gave the host's atoms at the faces moments of up to 1.04 μB, though the crystal isn't a magnet. It tends to overstate metals' magnetism.", "r2SCAN": -3.08, "PBEsol": -2.75, "RPBE": -2.76, "r2SCAN+rVV10": -3.12}, {"member": "Ca", "note": "From either of two starts, a single point for PBEsol's value kept under half the moments of the state that it repeats, so it may be another magnetic state's. From either of two starts, a single point for RPBE's value kept under half the moments of the state that it repeats, so it may be another magnetic state's. r²SCAN gave the host's atoms at the faces moments of up to 1.27 μB, though the crystal isn't a magnet. It tends to overstate metals' magnetism.", "r2SCAN": -4.58, "PBEsol": -4.52, "RPBE": -4.39, "r2SCAN+rVV10": -4.7}, {"member": "Sc", "note": "From either of two starts, a single point for PBEsol's value kept under half the moments of the state that it repeats, so it may be another magnetic state's. From either of two starts, a single point for RPBE's value kept under half the moments of the state that it repeats, so it may be another magnetic state's. r²SCAN gave the host's atoms at the faces moments of up to 1.09 μB, though the crystal isn't a magnet. It tends to overstate metals' magnetism.", "r2SCAN": -1.58, "PBEsol": -1.63, "RPBE": -1.5, "r2SCAN+rVV10": -1.67}, {"member": "Ti", "note": "From either of two starts, a single point for PBEsol's value kept under half the moments of the state that it repeats, so it may be another magnetic state's. From either of two starts, a single point for RPBE's value kept under half the moments of the state that it repeats, so it may be another magnetic state's. r²SCAN gave the host's atoms at the faces moments of up to 1.16 μB, though the crystal isn't a magnet. It tends to overstate metals' magnetism.", "r2SCAN": -0.05, "PBEsol": -0.13, "RPBE": -0.07, "r2SCAN+rVV10": -0.1}, {"member": "V", "note": "From either of two starts, a single point for PBEsol's value kept under half the moments of the state that it repeats, so it may be another magnetic state's. From either of two starts, a single point for RPBE's value kept under half the moments of the state that it repeats, so it may be another magnetic state's. r²SCAN gave the host's atoms at the faces moments of up to 1.07 μB, though the crystal isn't a magnet. It tends to overstate metals' magnetism.", "r2SCAN": 0.01, "PBEsol": 0.27, "RPBE": 0.21, "r2SCAN+rVV10": -0.01}, {"member": "Cr", "note": "From either of two starts, a single point for PBEsol's value kept under half the moments of the state that it repeats, so it may be another magnetic state's. From either of two starts, a single point for RPBE's value kept under half the moments of the state that it repeats, so it may be another magnetic state's. r²SCAN gave the host's atoms at the faces moments of up to 1.18 μB, though the crystal isn't a magnet. It tends to overstate metals' magnetism.", "r2SCAN": -0.98, "PBEsol": -0.27, "RPBE": -0.49, "r2SCAN+rVV10": -1.0}, {"member": "Mn", "note": "From either of two starts, a single point for PBEsol's value kept under half the moments of the state that it repeats, so it may be another magnetic state's. From either of two starts, a single point for RPBE's value kept under half the moments of the state that it repeats, so it may be another magnetic state's. r²SCAN gave the host's atoms at the faces moments of up to 1.17 μB, though the crystal isn't a magnet. It tends to overstate metals' magnetism.", "r2SCAN": -1.29, "PBEsol": -0.89, "RPBE": -1.01, "r2SCAN+rVV10": -1.33}, {"member": "Fe", "note": "From either of two starts, a single point for PBEsol's value kept under half the moments of the state that it repeats, so it may be another magnetic state's. From either of two starts, a single point for RPBE's value kept under half the moments of the state that it repeats, so it may be another magnetic state's. A relaxation ended before it had converged. r²SCAN gave the host's atoms at the faces moments of up to 0.86 μB, though the crystal isn't a magnet. It tends to overstate metals' magnetism.", "r2SCAN": -0.95, "PBEsol": -0.95, "RPBE": -0.92, "r2SCAN+rVV10": -0.97}, {"member": "Co", "note": "From either of two starts, a single point for PBEsol's value kept under half the moments of the state that it repeats, so it may be another magnetic state's. From either of two starts, a single point for RPBE's value kept under half the moments of the state that it repeats, so it may be another magnetic state's. r²SCAN gave the host's atoms at the faces moments of up to 1.08 μB, though the crystal isn't a magnet. It tends to overstate metals' magnetism.", "r2SCAN": -1.33, "PBEsol": -1.49, "RPBE": -1.37, "r2SCAN+rVV10": -1.35}, {"member": "Ni", "note": "From either of two starts, a single point for PBEsol's value kept under half the moments of the state that it repeats, so it may be another magnetic state's. From either of two starts, a single point for RPBE's value kept under half the moments of the state that it repeats, so it may be another magnetic state's. A trial of moments didn't converge, so a lower magnetic state may have been missed. r²SCAN gave the host's atoms at the faces moments of up to 0.9 μB, though the crystal isn't a magnet. It tends to overstate metals' magnetism.", "r2SCAN": -1.87, "PBEsol": -1.89, "RPBE": -1.79, "r2SCAN+rVV10": -1.89}, {"member": "Cu", "note": "From either of two starts, a single point for PBEsol's value kept under half the moments of the state that it repeats, so it may be another magnetic state's. From either of two starts, a single point for RPBE's value kept under half the moments of the state that it repeats, so it may be another magnetic state's. r²SCAN gave the host's atoms at the faces moments of up to 1.12 μB, though the crystal isn't a magnet. It tends to overstate metals' magnetism.", "r2SCAN": -1.94, "PBEsol": -1.97, "RPBE": -1.9, "r2SCAN+rVV10": -1.97}, {"member": "Zn", "note": "From either of two starts, a single point for PBEsol's value kept under half the moments of the state that it repeats, so it may be another magnetic state's. From either of two starts, a single point for RPBE's value kept under half the moments of the state that it repeats, so it may be another magnetic state's. r²SCAN gave the host's atoms at the faces moments of up to 1.08 μB, though the crystal isn't a magnet. It tends to overstate metals' magnetism.", "r2SCAN": -1.93, "PBEsol": -1.99, "RPBE": -1.92, "r2SCAN+rVV10": -1.97}, {"member": "Ga", "note": "From either of two starts, a single point for PBEsol's value kept under half the moments of the state that it repeats, so it may be another magnetic state's. From either of two starts, a single point for RPBE's value kept under half the moments of the state that it repeats, so it may be another magnetic state's. r²SCAN gave the host's atoms at the faces moments of up to 0.94 μB, though the crystal isn't a magnet. It tends to overstate metals' magnetism.", "r2SCAN": -1.82, "PBEsol": -1.85, "RPBE": -1.77, "r2SCAN+rVV10": -1.86}, {"member": "Ge", "note": "From either of two starts, a single point for PBEsol's value kept under half the moments of the state that it repeats, so it may be another magnetic state's. From either of two starts, a single point for RPBE's value kept under half the moments of the state that it repeats, so it may be another magnetic state's. r²SCAN gave the host's atoms at the faces moments of up to 0.74 μB, though the crystal isn't a magnet. It tends to overstate metals' magnetism.", "r2SCAN": -2.0, "PBEsol": -1.95, "RPBE": -1.92, "r2SCAN+rVV10": -2.02}, {"member": "As", "note": "From either of two starts, a single point for PBEsol's value kept under half the moments of the state that it repeats, so it may be another magnetic state's. From either of two starts, a single point for RPBE's value kept under half the moments of the state that it repeats, so it may be another magnetic state's. r²SCAN gave the host's atoms at the faces moments of up to 0.74 μB, though the crystal isn't a magnet. It tends to overstate metals' magnetism.", "r2SCAN": -2.54, "PBEsol": -2.35, "RPBE": -2.37, "r2SCAN+rVV10": -2.55}, {"member": "Se", "note": "From either of two starts, a single point for PBEsol's value kept under half the moments of the state that it repeats, so it may be another magnetic state's. From either of two starts, a single point for RPBE's value kept under half the moments of the state that it repeats, so it may be another magnetic state's. r²SCAN gave the host's atoms at the faces moments of up to 0.74 μB, though the crystal isn't a magnet. It tends to overstate metals' magnetism.", "r2SCAN": -3.23, "PBEsol": -2.86, "RPBE": -2.92, "r2SCAN+rVV10": -3.25}, {"member": "Y", "note": "From either of two starts, a single point for PBEsol's value kept under half the moments of the state that it repeats, so it may be another magnetic state's. From either of two starts, a single point for RPBE's value kept under half the moments of the state that it repeats, so it may be another magnetic state's. r²SCAN gave the host's atoms at the faces moments of up to 1.11 μB, though the crystal isn't a magnet. It tends to overstate metals' magnetism.", "r2SCAN": -3.45, "PBEsol": -3.38, "RPBE": -3.22, "r2SCAN+rVV10": -3.55}, {"member": "Zr", "note": "From either of two starts, a single point for PBEsol's value kept under half the moments of the state that it repeats, so it may be another magnetic state's. From either of two starts, a single point for RPBE's value kept under half the moments of the state that it repeats, so it may be another magnetic state's. r²SCAN gave the host's atoms at the faces moments of up to 1.08 μB, though the crystal isn't a magnet. It tends to overstate metals' magnetism.", "r2SCAN": -1.13, "PBEsol": -1.14, "RPBE": -1.02, "r2SCAN+rVV10": -1.19}, {"member": "Nb", "note": "From either of two starts, a single point for PBEsol's value kept under half the moments of the state that it repeats, so it may be another magnetic state's. From either of two starts, a single point for RPBE's value kept under half the moments of the state that it repeats, so it may be another magnetic state's. From either of two starts, a single point for r²SCAN's value kept under half the moments of the state that it repeats, so it may be another magnetic state's. From either of two starts, a single point for r²SCAN+rVV10's value kept under half the moments of the state that it repeats, so it may be another magnetic state's. r²SCAN gave the host's atoms at the faces moments of up to 0.99 μB, though the crystal isn't a magnet. It tends to overstate metals' magnetism.", "r2SCAN": -0.1, "PBEsol": -0.12, "RPBE": -0.07, "r2SCAN+rVV10": -0.12}, {"member": "Ru", "note": "From either of two starts, a single point for PBEsol's value kept under half the moments of the state that it repeats, so it may be another magnetic state's. From either of two starts, a single point for RPBE's value kept under half the moments of the state that it repeats, so it may be another magnetic state's. r²SCAN gave the host's atoms at the faces moments of up to 0.74 μB, though the crystal isn't a magnet. It tends to overstate metals' magnetism.", "r2SCAN": -1.21, "PBEsol": -1.2, "RPBE": -1.19, "r2SCAN+rVV10": -1.2}, {"member": "Rh", "note": "From either of two starts, a single point for PBEsol's value kept under half the moments of the state that it repeats, so it may be another magnetic state's. From either of two starts, a single point for RPBE's value kept under half the moments of the state that it repeats, so it may be another magnetic state's. r²SCAN gave the host's atoms at the faces moments of up to 0.74 μB, though the crystal isn't a magnet. It tends to overstate metals' magnetism.", "r2SCAN": -1.9, "PBEsol": -1.86, "RPBE": -1.85, "r2SCAN+rVV10": -1.89}, {"member": "Pd", "note": "From either of two starts, a single point for PBEsol's value kept under half the moments of the state that it repeats, so it may be another magnetic state's. From either of two starts, a single point for RPBE's value kept under half the moments of the state that it repeats, so it may be another magnetic state's. r²SCAN gave the host's atoms at the faces moments of up to 0.86 μB, though the crystal isn't a magnet. It tends to overstate metals' magnetism.", "r2SCAN": -2.39, "PBEsol": -2.35, "RPBE": -2.33, "r2SCAN+rVV10": -2.38}, {"member": "Ag", "note": "From either of two starts, a single point for PBEsol's value kept under half the moments of the state that it repeats, so it may be another magnetic state's. From either of two starts, a single point for RPBE's value kept under half the moments of the state that it repeats, so it may be another magnetic state's. r²SCAN gave the host's atoms at the faces moments of up to 1.12 μB, though the crystal isn't a magnet. It tends to overstate metals' magnetism.", "r2SCAN": -2.83, "PBEsol": -2.81, "RPBE": -2.83, "r2SCAN+rVV10": -2.82}, {"member": "Cd", "note": "From either of two starts, a single point for PBEsol's value kept under half the moments of the state that it repeats, so it may be another magnetic state's. From either of two starts, a single point for RPBE's value kept under half the moments of the state that it repeats, so it may be another magnetic state's. r²SCAN gave the host's atoms at the faces moments of up to 1.06 μB, though the crystal isn't a magnet. It tends to overstate metals' magnetism.", "r2SCAN": -3.05, "PBEsol": -3.1, "RPBE": -3.09, "r2SCAN+rVV10": -3.07}, {"member": "In", "note": "From either of two starts, a single point for PBEsol's value kept under half the moments of the state that it repeats, so it may be another magnetic state's. From either of two starts, a single point for RPBE's value kept under half the moments of the state that it repeats, so it may be another magnetic state's. r²SCAN gave the host's atoms at the faces moments of up to 0.94 μB, though the crystal isn't a magnet. It tends to overstate metals' magnetism.", "r2SCAN": -2.95, "PBEsol": -3.01, "RPBE": -2.94, "r2SCAN+rVV10": -2.98}, {"member": "Sn", "note": "From either of two starts, a single point for PBEsol's value kept under half the moments of the state that it repeats, so it may be another magnetic state's. From either of two starts, a single point for RPBE's value kept under half the moments of the state that it repeats, so it may be another magnetic state's. r²SCAN gave the host's atoms at the faces moments of up to 0.74 μB, though the crystal isn't a magnet. It tends to overstate metals' magnetism.", "r2SCAN": -2.92, "PBEsol": -2.93, "RPBE": -2.85, "r2SCAN+rVV10": -2.94}, {"member": "Sb", "note": "From either of two starts, a single point for PBEsol's value kept under half the moments of the state that it repeats, so it may be another magnetic state's. From either of two starts, a single point for RPBE's value kept under half the moments of the state that it repeats, so it may be another magnetic state's. A trial of moments didn't converge, so a lower magnetic state may have been missed. r²SCAN gave the host's atoms at the faces moments of up to 0.74 μB, though the crystal isn't a magnet. It tends to overstate metals' magnetism.", "r2SCAN": -3.12, "PBEsol": -3.06, "RPBE": -3.0, "r2SCAN+rVV10": -3.14}, {"member": "Te", "note": "From either of two starts, a single point for PBEsol's value kept under half the moments of the state that it repeats, so it may be another magnetic state's. From either of two starts, a single point for RPBE's value kept under half the moments of the state that it repeats, so it may be another magnetic state's. r²SCAN gave the host's atoms at the faces moments of up to 0.74 μB, though the crystal isn't a magnet. It tends to overstate metals' magnetism.", "r2SCAN": -3.62, "PBEsol": -3.45, "RPBE": -3.43, "r2SCAN+rVV10": -3.65}, {"member": "La", "note": "From either of two starts, a single point for PBEsol's value kept under half the moments of the state that it repeats, so it may be another magnetic state's. From either of two starts, a single point for RPBE's value kept under half the moments of the state that it repeats, so it may be another magnetic state's. r²SCAN gave the host's atoms at the faces moments of up to 1.1 μB, though the crystal isn't a magnet. It tends to overstate metals' magnetism.", "r2SCAN": -5.25, "PBEsol": -4.95, "RPBE": -4.96, "r2SCAN+rVV10": -5.29}, {"member": "Hf", "note": "From either of two starts, a single point for PBEsol's value kept under half the moments of the state that it repeats, so it may be another magnetic state's. From either of two starts, a single point for RPBE's value kept under half the moments of the state that it repeats, so it may be another magnetic state's. r²SCAN gave the host's atoms at the faces moments of up to 1.12 μB, though the crystal isn't a magnet. It tends to overstate metals' magnetism.", "r2SCAN": -0.63, "PBEsol": -0.76, "RPBE": -0.66, "r2SCAN+rVV10": -0.67}, {"member": "Ta", "note": "From either of two starts, a single point for PBEsol's value kept under half the moments of the state that it repeats, so it may be another magnetic state's. From either of two starts, a single point for RPBE's value kept under half the moments of the state that it repeats, so it may be another magnetic state's. From either of two starts, a single point for r²SCAN's value kept under half the moments of the state that it repeats, so it may be another magnetic state's. From either of two starts, a single point for r²SCAN+rVV10's value kept under half the moments of the state that it repeats, so it may be another magnetic state's. r²SCAN gave the host's atoms at the faces moments of up to 1.02 μB, though the crystal isn't a magnet. It tends to overstate metals' magnetism.", "r2SCAN": 0.3, "PBEsol": 0.21, "RPBE": 0.26, "r2SCAN+rVV10": 0.29}, {"member": "W", "note": "From either of two starts, a single point for PBEsol's value kept under half the moments of the state that it repeats, so it may be another magnetic state's. From either of two starts, a single point for RPBE's value kept under half the moments of the state that it repeats, so it may be another magnetic state's. r²SCAN gave the host's atoms at the faces moments of up to 0.81 μB, though the crystal isn't a magnet. It tends to overstate metals' magnetism.", "r2SCAN": 0.45, "PBEsol": 0.4, "RPBE": 0.41, "r2SCAN+rVV10": 0.47}, {"member": "Re", "note": "From either of two starts, a single point for PBEsol's value kept under half the moments of the state that it repeats, so it may be another magnetic state's. From either of two starts, a single point for RPBE's value kept under half the moments of the state that it repeats, so it may be another magnetic state's. r²SCAN gave the host's atoms at the faces moments of up to 0.74 μB, though the crystal isn't a magnet. It tends to overstate metals' magnetism.", "r2SCAN": 0.11, "PBEsol": 0.08, "RPBE": 0.07, "r2SCAN+rVV10": 0.13}, {"member": "Os", "note": "From either of two starts, a single point for PBEsol's value kept under half the moments of the state that it repeats, so it may be another magnetic state's. From either of two starts, a single point for RPBE's value kept under half the moments of the state that it repeats, so it may be another magnetic state's. r²SCAN gave the host's atoms at the faces moments of up to 0.74 μB, though the crystal isn't a magnet. It tends to overstate metals' magnetism.", "r2SCAN": -0.7, "PBEsol": -0.72, "RPBE": -0.72, "r2SCAN+rVV10": -0.68}, {"member": "Ir", "note": "From either of two starts, a single point for PBEsol's value kept under half the moments of the state that it repeats, so it may be another magnetic state's. From either of two starts, a single point for RPBE's value kept under half the moments of the state that it repeats, so it may be another magnetic state's. r²SCAN gave the host's atoms at the faces moments of up to 0.74 μB, though the crystal isn't a magnet. It tends to overstate metals' magnetism.", "r2SCAN": -1.54, "PBEsol": -1.53, "RPBE": -1.53, "r2SCAN+rVV10": -1.52}, {"member": "Pt", "note": "From either of two starts, a single point for PBEsol's value kept under half the moments of the state that it repeats, so it may be another magnetic state's. From either of two starts, a single point for RPBE's value kept under half the moments of the state that it repeats, so it may be another magnetic state's. r²SCAN gave the host's atoms at the faces moments of up to 0.74 μB, though the crystal isn't a magnet. It tends to overstate metals' magnetism.", "r2SCAN": -2.23, "PBEsol": -2.19, "RPBE": -2.18, "r2SCAN+rVV10": -2.21}, {"member": "Au", "note": "From either of two starts, a single point for PBEsol's value kept under half the moments of the state that it repeats, so it may be another magnetic state's. From either of two starts, a single point for RPBE's value kept under half the moments of the state that it repeats, so it may be another magnetic state's. r²SCAN gave the host's atoms at the faces moments of up to 1.05 μB, though the crystal isn't a magnet. It tends to overstate metals' magnetism.", "r2SCAN": -2.77, "PBEsol": -2.75, "RPBE": -2.75, "r2SCAN+rVV10": -2.74}, {"member": "Pb", "note": "From either of two starts, a single point for PBEsol's value kept under half the moments of the state that it repeats, so it may be another magnetic state's. From either of two starts, a single point for RPBE's value kept under half the moments of the state that it repeats, so it may be another magnetic state's. r²SCAN gave the host's atoms at the faces moments of up to 0.74 μB, though the crystal isn't a magnet. It tends to overstate metals' magnetism.", "r2SCAN": -4.25, "PBEsol": -4.22, "RPBE": -4.19, "r2SCAN+rVV10": -4.24}, {"member": "Bi", "note": "From either of two starts, a single point for PBEsol's value kept under half the moments of the state that it repeats, so it may be another magnetic state's. From either of two starts, a single point for RPBE's value kept under half the moments of the state that it repeats, so it may be another magnetic state's. r²SCAN gave the host's atoms at the faces moments of up to 0.74 μB, though the crystal isn't a magnet. It tends to overstate metals' magnetism.", "r2SCAN": -4.5, "PBEsol": -4.42, "RPBE": -4.35, "r2SCAN+rVV10": -4.49}], "agreement": {"margin": 0.03, "all methods": {"on_each_member's_sign": {"agree": 44, "disagree": 0, "too_close_to_tell": 1}, "on_each_pair's_order": {"agree": 941, "disagree": 26, "too_close_to_tell": 23}}, "PBEsol against r2SCAN": {"on_each_member's_sign": {"agree": 44, "disagree": 0, "too_close_to_tell": 1}, "on_each_pair's_order": {"agree": 950, "disagree": 21, "too_close_to_tell": 19}, "mean_difference": 0.054, "mean_absolute_difference_as_percent_of_the_mean_size": 5.2, "mean_absolute_difference_in_changes_between_members_as_percent_of_their_mean_size": 10.8}, "RPBE against r2SCAN": {"on_each_member's_sign": {"agree": 44, "disagree": 0, "too_close_to_tell": 1}, "on_each_pair's_order": {"agree": 956, "disagree": 12, "too_close_to_tell": 22}, "mean_difference": 0.0989, "mean_absolute_difference_as_percent_of_the_mean_size": 5.4, "mean_absolute_difference_in_changes_between_members_as_percent_of_their_mean_size": 8.5}, "r2SCAN+rVV10 against r2SCAN": {"on_each_member's_sign": {"agree": 44, "disagree": 0, "too_close_to_tell": 1}, "on_each_pair's_order": {"agree": 969, "disagree": 1, "too_close_to_tell": 20}, "mean_difference": -0.0289, "mean_absolute_difference_as_percent_of_the_mean_size": 1.8, "mean_absolute_difference_in_changes_between_members_as_percent_of_their_mean_size": 2.9}}}, {"quantity": "the change in the peak of the rigid traction, in per cent", "methods_and_checks": ["The work of separation is the energy to part the crystal at a cut, per unit area, and so is the sum of the two new faces' energies. The rigid one moves the two sides apart with no atom relaxed, and the traction is its slope with the opening. The relaxed work's change for each guest is the guest's energy on the new face less that in the crystal, which is the segregation energy in Rice and Wang's theory of embrittlement. A negative one weakens the crystal. The number of guests is fixed, as in a fast fracture, and every cell is neutral. r²SCAN relaxed a member in VASP 6.6.1 (a patched build), and any other functional is a single point on its structures, strained to its own lattice but for HSE06 and r²SCAN+rVV10. On the cases calculated so far, the main method missed its check against published measurements, most of them taken from abstracts or at second hand: against solutes' measured enthalpies of segregation to elements' surfaces, the sign was right in 63 of 69. The size was off by 85% (0.33 eV) at the median of 30, and typically 1.7 times the measured one, and the order was right in 87% of the pairs whose measurements differ by over 30%."], "members": [{"member": "Li", "note": "From either of two starts, a single point for PBEsol's value kept under half the moments of the state that it repeats, so it may be another magnetic state's. From either of two starts, a single point for RPBE's value kept under half the moments of the state that it repeats, so it may be another magnetic state's. r²SCAN gave the host's atoms at the faces moments of up to 1.14 μB, though the crystal isn't a magnet. It tends to overstate metals' magnetism.", "r2SCAN": -11.9, "PBEsol": -10.3, "RPBE": -11.0, "r2SCAN+rVV10": -11.7}, {"member": "Be", "note": "From either of two starts, a single point for PBEsol's value kept under half the moments of the state that it repeats, so it may be another magnetic state's. From either of two starts, a single point for RPBE's value kept under half the moments of the state that it repeats, so it may be another magnetic state's. r²SCAN gave the host's atoms at the faces moments of up to 1.1 μB, though the crystal isn't a magnet. It tends to overstate metals' magnetism.", "r2SCAN": -5.1, "PBEsol": -3.6, "RPBE": -3.9, "r2SCAN+rVV10": -5.2}, {"member": "Mg", "note": "From either of two starts, a single point for PBEsol's value kept under half the moments of the state that it repeats, so it may be another magnetic state's. From either of two starts, a single point for RPBE's value kept under half the moments of the state that it repeats, so it may be another magnetic state's. r²SCAN gave the host's atoms at the faces moments of up to 1.11 μB, though the crystal isn't a magnet. It tends to overstate metals' magnetism.", "r2SCAN": -10.8, "PBEsol": -10.4, "RPBE": -10.9, "r2SCAN+rVV10": -10.7}, {"member": "Al", "note": "From either of two starts, a single point for PBEsol's value kept under half the moments of the state that it repeats, so it may be another magnetic state's. From either of two starts, a single point for RPBE's value kept under half the moments of the state that it repeats, so it may be another magnetic state's. r²SCAN gave the host's atoms at the faces moments of up to 0.95 μB, though the crystal isn't a magnet. It tends to overstate metals' magnetism.", "r2SCAN": -5.0, "PBEsol": -4.4, "RPBE": -4.8, "r2SCAN+rVV10": -5.2}, {"member": "Si", "note": "From either of two starts, a single point for PBEsol's value kept under half the moments of the state that it repeats, so it may be another magnetic state's. From either of two starts, a single point for RPBE's value kept under half the moments of the state that it repeats, so it may be another magnetic state's. r²SCAN gave the host's atoms at the faces moments of up to 0.74 μB, though the crystal isn't a magnet. It tends to overstate metals' magnetism.", "r2SCAN": -4.5, "PBEsol": -2.9, "RPBE": -3.5, "r2SCAN+rVV10": -4.5}, {"member": "P", "note": "From either of two starts, a single point for PBEsol's value kept under half the moments of the state that it repeats, so it may be another magnetic state's. From either of two starts, a single point for RPBE's value kept under half the moments of the state that it repeats, so it may be another magnetic state's. r²SCAN gave the host's atoms at the faces moments of up to 0.74 μB, though the crystal isn't a magnet. It tends to overstate metals' magnetism.", "r2SCAN": -9.1, "PBEsol": -6.0, "RPBE": -7.8, "r2SCAN+rVV10": -8.9}, {"member": "S", "note": "From either of two starts, a single point for PBEsol's value kept under half the moments of the state that it repeats, so it may be another magnetic state's. From either of two starts, a single point for RPBE's value kept under half the moments of the state that it repeats, so it may be another magnetic state's. r²SCAN gave the host's atoms at the faces moments of up to 1.04 μB, though the crystal isn't a magnet. It tends to overstate metals' magnetism.", "r2SCAN": -12.9, "PBEsol": -9.1, "RPBE": -11.3, "r2SCAN+rVV10": -12.2}, {"member": "Ca", "note": "From either of two starts, a single point for PBEsol's value kept under half the moments of the state that it repeats, so it may be another magnetic state's. From either of two starts, a single point for RPBE's value kept under half the moments of the state that it repeats, so it may be another magnetic state's. r²SCAN gave the host's atoms at the faces moments of up to 1.27 μB, though the crystal isn't a magnet. It tends to overstate metals' magnetism.", "r2SCAN": -18.9, "PBEsol": -17.6, "RPBE": -19.7, "r2SCAN+rVV10": -18.4}, {"member": "Sc", "note": "From either of two starts, a single point for PBEsol's value kept under half the moments of the state that it repeats, so it may be another magnetic state's. From either of two starts, a single point for RPBE's value kept under half the moments of the state that it repeats, so it may be another magnetic state's. r²SCAN gave the host's atoms at the faces moments of up to 1.09 μB, though the crystal isn't a magnet. It tends to overstate metals' magnetism.", "r2SCAN": -7.9, "PBEsol": -7.4, "RPBE": -8.3, "r2SCAN+rVV10": -7.8}, {"member": "Ti", "note": "From either of two starts, a single point for PBEsol's value kept under half the moments of the state that it repeats, so it may be another magnetic state's. From either of two starts, a single point for RPBE's value kept under half the moments of the state that it repeats, so it may be another magnetic state's. r²SCAN gave the host's atoms at the faces moments of up to 1.16 μB, though the crystal isn't a magnet. It tends to overstate metals' magnetism.", "r2SCAN": 0.1, "PBEsol": 0.2, "RPBE": 0.2, "r2SCAN+rVV10": 0.0}, {"member": "V", "note": "From either of two starts, a single point for PBEsol's value kept under half the moments of the state that it repeats, so it may be another magnetic state's. From either of two starts, a single point for RPBE's value kept under half the moments of the state that it repeats, so it may be another magnetic state's. r²SCAN gave the host's atoms at the faces moments of up to 1.07 μB, though the crystal isn't a magnet. It tends to overstate metals' magnetism.", "r2SCAN": 0.8, "PBEsol": 2.9, "RPBE": 3.0, "r2SCAN+rVV10": 0.8}, {"member": "Cr", "note": "From either of two starts, a single point for PBEsol's value kept under half the moments of the state that it repeats, so it may be another magnetic state's. From either of two starts, a single point for RPBE's value kept under half the moments of the state that it repeats, so it may be another magnetic state's. r²SCAN gave the host's atoms at the faces moments of up to 1.18 μB, though the crystal isn't a magnet. It tends to overstate metals' magnetism.", "r2SCAN": -6.1, "PBEsol": -0.2, "RPBE": -3.1, "r2SCAN+rVV10": -5.9}, {"member": "Mn", "note": "From either of two starts, a single point for PBEsol's value kept under half the moments of the state that it repeats, so it may be another magnetic state's. From either of two starts, a single point for RPBE's value kept under half the moments of the state that it repeats, so it may be another magnetic state's. r²SCAN gave the host's atoms at the faces moments of up to 1.17 μB, though the crystal isn't a magnet. It tends to overstate metals' magnetism.", "r2SCAN": -6.3, "PBEsol": -3.6, "RPBE": -5.2, "r2SCAN+rVV10": -6.1}, {"member": "Fe", "note": "From either of two starts, a single point for PBEsol's value kept under half the moments of the state that it repeats, so it may be another magnetic state's. From either of two starts, a single point for RPBE's value kept under half the moments of the state that it repeats, so it may be another magnetic state's. A relaxation ended before it had converged. r²SCAN gave the host's atoms at the faces moments of up to 0.86 μB, though the crystal isn't a magnet. It tends to overstate metals' magnetism.", "r2SCAN": -3.6, "PBEsol": -2.8, "RPBE": -3.7, "r2SCAN+rVV10": -3.5}, {"member": "Co", "note": "From either of two starts, a single point for PBEsol's value kept under half the moments of the state that it repeats, so it may be another magnetic state's. From either of two starts, a single point for RPBE's value kept under half the moments of the state that it repeats, so it may be another magnetic state's. r²SCAN gave the host's atoms at the faces moments of up to 1.08 μB, though the crystal isn't a magnet. It tends to overstate metals' magnetism.", "r2SCAN": -4.8, "PBEsol": -5.5, "RPBE": -5.5, "r2SCAN+rVV10": -4.6}, {"member": "Ni", "note": "From either of two starts, a single point for PBEsol's value kept under half the moments of the state that it repeats, so it may be another magnetic state's. From either of two starts, a single point for RPBE's value kept under half the moments of the state that it repeats, so it may be another magnetic state's. A trial of moments didn't converge, so a lower magnetic state may have been missed. r²SCAN gave the host's atoms at the faces moments of up to 0.9 μB, though the crystal isn't a magnet. It tends to overstate metals' magnetism.", "r2SCAN": -8.4, "PBEsol": -7.2, "RPBE": -8.8, "r2SCAN+rVV10": -8.1}, {"member": "Cu", "note": "From either of two starts, a single point for PBEsol's value kept under half the moments of the state that it repeats, so it may be another magnetic state's. From either of two starts, a single point for RPBE's value kept under half the moments of the state that it repeats, so it may be another magnetic state's. r²SCAN gave the host's atoms at the faces moments of up to 1.12 μB, though the crystal isn't a magnet. It tends to overstate metals' magnetism.", "r2SCAN": -9.1, "PBEsol": -7.9, "RPBE": -9.5, "r2SCAN+rVV10": -8.7}, {"member": "Zn", "note": "From either of two starts, a single point for PBEsol's value kept under half the moments of the state that it repeats, so it may be another magnetic state's. From either of two starts, a single point for RPBE's value kept under half the moments of the state that it repeats, so it may be another magnetic state's. r²SCAN gave the host's atoms at the faces moments of up to 1.08 μB, though the crystal isn't a magnet. It tends to overstate metals' magnetism.", "r2SCAN": -8.5, "PBEsol": -7.5, "RPBE": -9.0, "r2SCAN+rVV10": -8.3}, {"member": "Ga", "note": "From either of two starts, a single point for PBEsol's value kept under half the moments of the state that it repeats, so it may be another magnetic state's. From either of two starts, a single point for RPBE's value kept under half the moments of the state that it repeats, so it may be another magnetic state's. r²SCAN gave the host's atoms at the faces moments of up to 0.94 μB, though the crystal isn't a magnet. It tends to overstate metals' magnetism.", "r2SCAN": -7.9, "PBEsol": -6.6, "RPBE": -7.9, "r2SCAN+rVV10": -7.7}, {"member": "Ge", "note": "From either of two starts, a single point for PBEsol's value kept under half the moments of the state that it repeats, so it may be another magnetic state's. From either of two starts, a single point for RPBE's value kept under half the moments of the state that it repeats, so it may be another magnetic state's. r²SCAN gave the host's atoms at the faces moments of up to 0.74 μB, though the crystal isn't a magnet. It tends to overstate metals' magnetism.", "r2SCAN": -8.8, "PBEsol": -7.3, "RPBE": -8.6, "r2SCAN+rVV10": -8.6}, {"member": "As", "note": "From either of two starts, a single point for PBEsol's value kept under half the moments of the state that it repeats, so it may be another magnetic state's. From either of two starts, a single point for RPBE's value kept under half the moments of the state that it repeats, so it may be another magnetic state's. r²SCAN gave the host's atoms at the faces moments of up to 0.74 μB, though the crystal isn't a magnet. It tends to overstate metals' magnetism.", "r2SCAN": -12.4, "PBEsol": -10.1, "RPBE": -12.0, "r2SCAN+rVV10": -11.9}, {"member": "Se", "note": "From either of two starts, a single point for PBEsol's value kept under half the moments of the state that it repeats, so it may be another magnetic state's. From either of two starts, a single point for RPBE's value kept under half the moments of the state that it repeats, so it may be another magnetic state's. r²SCAN gave the host's atoms at the faces moments of up to 0.74 μB, though the crystal isn't a magnet. It tends to overstate metals' magnetism.", "r2SCAN": -17.1, "PBEsol": -13.5, "RPBE": -15.9, "r2SCAN+rVV10": -16.4}, {"member": "Y", "note": "From either of two starts, a single point for PBEsol's value kept under half the moments of the state that it repeats, so it may be another magnetic state's. From either of two starts, a single point for RPBE's value kept under half the moments of the state that it repeats, so it may be another magnetic state's. r²SCAN gave the host's atoms at the faces moments of up to 1.11 μB, though the crystal isn't a magnet. It tends to overstate metals' magnetism.", "r2SCAN": -16.4, "PBEsol": -15.6, "RPBE": -17.0, "r2SCAN+rVV10": -16.0}, {"member": "Zr", "note": "From either of two starts, a single point for PBEsol's value kept under half the moments of the state that it repeats, so it may be another magnetic state's. From either of two starts, a single point for RPBE's value kept under half the moments of the state that it repeats, so it may be another magnetic state's. r²SCAN gave the host's atoms at the faces moments of up to 1.08 μB, though the crystal isn't a magnet. It tends to overstate metals' magnetism.", "r2SCAN": -7.3, "PBEsol": -6.9, "RPBE": -7.4, "r2SCAN+rVV10": -7.2}, {"member": "Nb", "note": "From either of two starts, a single point for PBEsol's value kept under half the moments of the state that it repeats, so it may be another magnetic state's. From either of two starts, a single point for RPBE's value kept under half the moments of the state that it repeats, so it may be another magnetic state's. From either of two starts, a single point for r²SCAN's value kept under half the moments of the state that it repeats, so it may be another magnetic state's. From either of two starts, a single point for r²SCAN+rVV10's value kept under half the moments of the state that it repeats, so it may be another magnetic state's. r²SCAN gave the host's atoms at the faces moments of up to 0.99 μB, though the crystal isn't a magnet. It tends to overstate metals' magnetism.", "r2SCAN": -1.6, "PBEsol": -1.5, "RPBE": -1.5, "r2SCAN+rVV10": -1.6}, {"member": "Ru", "note": "From either of two starts, a single point for PBEsol's value kept under half the moments of the state that it repeats, so it may be another magnetic state's. From either of two starts, a single point for RPBE's value kept under half the moments of the state that it repeats, so it may be another magnetic state's. r²SCAN gave the host's atoms at the faces moments of up to 0.74 μB, though the crystal isn't a magnet. It tends to overstate metals' magnetism.", "r2SCAN": -5.9, "PBEsol": -4.8, "RPBE": -6.0, "r2SCAN+rVV10": -5.6}, {"member": "Rh", "note": "From either of two starts, a single point for PBEsol's value kept under half the moments of the state that it repeats, so it may be another magnetic state's. From either of two starts, a single point for RPBE's value kept under half the moments of the state that it repeats, so it may be another magnetic state's. r²SCAN gave the host's atoms at the faces moments of up to 0.74 μB, though the crystal isn't a magnet. It tends to overstate metals' magnetism.", "r2SCAN": -10.1, "PBEsol": -8.6, "RPBE": -10.4, "r2SCAN+rVV10": -9.6}, {"member": "Pd", "note": "From either of two starts, a single point for PBEsol's value kept under half the moments of the state that it repeats, so it may be another magnetic state's. From either of two starts, a single point for RPBE's value kept under half the moments of the state that it repeats, so it may be another magnetic state's. r²SCAN gave the host's atoms at the faces moments of up to 0.86 μB, though the crystal isn't a magnet. It tends to overstate metals' magnetism.", "r2SCAN": -13.0, "PBEsol": -11.5, "RPBE": -13.6, "r2SCAN+rVV10": -12.4}, {"member": "Ag", "note": "From either of two starts, a single point for PBEsol's value kept under half the moments of the state that it repeats, so it may be another magnetic state's. From either of two starts, a single point for RPBE's value kept under half the moments of the state that it repeats, so it may be another magnetic state's. r²SCAN gave the host's atoms at the faces moments of up to 1.12 μB, though the crystal isn't a magnet. It tends to overstate metals' magnetism.", "r2SCAN": -14.2, "PBEsol": -13.0, "RPBE": -15.1, "r2SCAN+rVV10": -13.6}, {"member": "Cd", "note": "From either of two starts, a single point for PBEsol's value kept under half the moments of the state that it repeats, so it may be another magnetic state's. From either of two starts, a single point for RPBE's value kept under half the moments of the state that it repeats, so it may be another magnetic state's. r²SCAN gave the host's atoms at the faces moments of up to 1.06 μB, though the crystal isn't a magnet. It tends to overstate metals' magnetism.", "r2SCAN": -14.1, "PBEsol": -13.2, "RPBE": -15.1, "r2SCAN+rVV10": -13.6}, {"member": "In", "note": "From either of two starts, a single point for PBEsol's value kept under half the moments of the state that it repeats, so it may be another magnetic state's. From either of two starts, a single point for RPBE's value kept under half the moments of the state that it repeats, so it may be another magnetic state's. r²SCAN gave the host's atoms at the faces moments of up to 0.94 μB, though the crystal isn't a magnet. It tends to overstate metals' magnetism.", "r2SCAN": -13.2, "PBEsol": -12.4, "RPBE": -13.9, "r2SCAN+rVV10": -12.8}, {"member": "Sn", "note": "From either of two starts, a single point for PBEsol's value kept under half the moments of the state that it repeats, so it may be another magnetic state's. From either of two starts, a single point for RPBE's value kept under half the moments of the state that it repeats, so it may be another magnetic state's. r²SCAN gave the host's atoms at the faces moments of up to 0.74 μB, though the crystal isn't a magnet. It tends to overstate metals' magnetism.", "r2SCAN": -13.2, "PBEsol": -12.4, "RPBE": -13.7, "r2SCAN+rVV10": -12.8}, {"member": "Sb", "note": "From either of two starts, a single point for PBEsol's value kept under half the moments of the state that it repeats, so it may be another magnetic state's. From either of two starts, a single point for RPBE's value kept under half the moments of the state that it repeats, so it may be another magnetic state's. A trial of moments didn't converge, so a lower magnetic state may have been missed. r²SCAN gave the host's atoms at the faces moments of up to 0.74 μB, though the crystal isn't a magnet. It tends to overstate metals' magnetism.", "r2SCAN": -15.0, "PBEsol": -13.8, "RPBE": -15.3, "r2SCAN+rVV10": -14.5}, {"member": "Te", "note": "From either of two starts, a single point for PBEsol's value kept under half the moments of the state that it repeats, so it may be another magnetic state's. From either of two starts, a single point for RPBE's value kept under half the moments of the state that it repeats, so it may be another magnetic state's. r²SCAN gave the host's atoms at the faces moments of up to 0.74 μB, though the crystal isn't a magnet. It tends to overstate metals' magnetism.", "r2SCAN": -18.5, "PBEsol": -17.0, "RPBE": -18.8, "r2SCAN+rVV10": -17.9}, {"member": "La", "note": "From either of two starts, a single point for PBEsol's value kept under half the moments of the state that it repeats, so it may be another magnetic state's. From either of two starts, a single point for RPBE's value kept under half the moments of the state that it repeats, so it may be another magnetic state's. r²SCAN gave the host's atoms at the faces moments of up to 1.1 μB, though the crystal isn't a magnet. It tends to overstate metals' magnetism.", "r2SCAN": -23.7, "PBEsol": -22.1, "RPBE": -24.3, "r2SCAN+rVV10": -22.9}, {"member": "Hf", "note": "From either of two starts, a single point for PBEsol's value kept under half the moments of the state that it repeats, so it may be another magnetic state's. From either of two starts, a single point for RPBE's value kept under half the moments of the state that it repeats, so it may be another magnetic state's. r²SCAN gave the host's atoms at the faces moments of up to 1.12 μB, though the crystal isn't a magnet. It tends to overstate metals' magnetism.", "r2SCAN": -4.4, "PBEsol": -4.7, "RPBE": -5.0, "r2SCAN+rVV10": -4.3}, {"member": "Ta", "note": "From either of two starts, a single point for PBEsol's value kept under half the moments of the state that it repeats, so it may be another magnetic state's. From either of two starts, a single point for RPBE's value kept under half the moments of the state that it repeats, so it may be another magnetic state's. From either of two starts, a single point for r²SCAN's value kept under half the moments of the state that it repeats, so it may be another magnetic state's. From either of two starts, a single point for r²SCAN+rVV10's value kept under half the moments of the state that it repeats, so it may be another magnetic state's. r²SCAN gave the host's atoms at the faces moments of up to 1.02 μB, though the crystal isn't a magnet. It tends to overstate metals' magnetism.", "r2SCAN": 1.3, "PBEsol": 0.5, "RPBE": 1.0, "r2SCAN+rVV10": 1.2}, {"member": "W", "note": "From either of two starts, a single point for PBEsol's value kept under half the moments of the state that it repeats, so it may be another magnetic state's. From either of two starts, a single point for RPBE's value kept under half the moments of the state that it repeats, so it may be another magnetic state's. r²SCAN gave the host's atoms at the faces moments of up to 0.81 μB, though the crystal isn't a magnet. It tends to overstate metals' magnetism.", "r2SCAN": 3.3, "PBEsol": 2.8, "RPBE": 3.2, "r2SCAN+rVV10": 3.1}, {"member": "Re", "note": "From either of two starts, a single point for PBEsol's value kept under half the moments of the state that it repeats, so it may be another magnetic state's. From either of two starts, a single point for RPBE's value kept under half the moments of the state that it repeats, so it may be another magnetic state's. r²SCAN gave the host's atoms at the faces moments of up to 0.74 μB, though the crystal isn't a magnet. It tends to overstate metals' magnetism.", "r2SCAN": 1.9, "PBEsol": 1.7, "RPBE": 1.9, "r2SCAN+rVV10": 1.8}, {"member": "Os", "note": "From either of two starts, a single point for PBEsol's value kept under half the moments of the state that it repeats, so it may be another magnetic state's. From either of two starts, a single point for RPBE's value kept under half the moments of the state that it repeats, so it may be another magnetic state's. r²SCAN gave the host's atoms at the faces moments of up to 0.74 μB, though the crystal isn't a magnet. It tends to overstate metals' magnetism.", "r2SCAN": -2.4, "PBEsol": -1.8, "RPBE": -2.4, "r2SCAN+rVV10": -2.3}, {"member": "Ir", "note": "From either of two starts, a single point for PBEsol's value kept under half the moments of the state that it repeats, so it may be another magnetic state's. From either of two starts, a single point for RPBE's value kept under half the moments of the state that it repeats, so it may be another magnetic state's. r²SCAN gave the host's atoms at the faces moments of up to 0.74 μB, though the crystal isn't a magnet. It tends to overstate metals' magnetism.", "r2SCAN": -7.3, "PBEsol": -6.0, "RPBE": -7.4, "r2SCAN+rVV10": -6.9}, {"member": "Pt", "note": "From either of two starts, a single point for PBEsol's value kept under half the moments of the state that it repeats, so it may be another magnetic state's. From either of two starts, a single point for RPBE's value kept under half the moments of the state that it repeats, so it may be another magnetic state's. r²SCAN gave the host's atoms at the faces moments of up to 0.74 μB, though the crystal isn't a magnet. It tends to overstate metals' magnetism.", "r2SCAN": -11.9, "PBEsol": -10.5, "RPBE": -12.3, "r2SCAN+rVV10": -11.4}, {"member": "Au", "note": "From either of two starts, a single point for PBEsol's value kept under half the moments of the state that it repeats, so it may be another magnetic state's. From either of two starts, a single point for RPBE's value kept under half the moments of the state that it repeats, so it may be another magnetic state's. r²SCAN gave the host's atoms at the faces moments of up to 1.05 μB, though the crystal isn't a magnet. It tends to overstate metals' magnetism.", "r2SCAN": -14.3, "PBEsol": -13.2, "RPBE": -15.2, "r2SCAN+rVV10": -13.7}, {"member": "Pb", "note": "From either of two starts, a single point for PBEsol's value kept under half the moments of the state that it repeats, so it may be another magnetic state's. From either of two starts, a single point for RPBE's value kept under half the moments of the state that it repeats, so it may be another magnetic state's. r²SCAN gave the host's atoms at the faces moments of up to 0.74 μB, though the crystal isn't a magnet. It tends to overstate metals' magnetism.", "r2SCAN": -18.8, "PBEsol": -17.8, "RPBE": -19.8, "r2SCAN+rVV10": -18.1}, {"member": "Bi", "note": "From either of two starts, a single point for PBEsol's value kept under half the moments of the state that it repeats, so it may be another magnetic state's. From either of two starts, a single point for RPBE's value kept under half the moments of the state that it repeats, so it may be another magnetic state's. r²SCAN gave the host's atoms at the faces moments of up to 0.74 μB, though the crystal isn't a magnet. It tends to overstate metals' magnetism.", "r2SCAN": -21.3, "PBEsol": -20.2, "RPBE": -22.2, "r2SCAN+rVV10": -20.5}], "agreement": {"margin": 1.0, "all methods": {"on_each_member's_sign": {"agree": 41, "disagree": 0, "too_close_to_tell": 4}, "on_each_pair's_order": {"agree": 862, "disagree": 12, "too_close_to_tell": 116}}, "PBEsol against r2SCAN": {"on_each_member's_sign": {"agree": 41, "disagree": 0, "too_close_to_tell": 4}, "on_each_pair's_order": {"agree": 867, "disagree": 12, "too_close_to_tell": 111}, "mean_difference": 1.23, "mean_absolute_difference_as_percent_of_the_mean_size": 14.0, "mean_absolute_difference_in_changes_between_members_as_percent_of_their_mean_size": 16.8}, "RPBE against r2SCAN": {"on_each_member's_sign": {"agree": 42, "disagree": 0, "too_close_to_tell": 3}, "on_each_pair's_order": {"agree": 885, "disagree": 4, "too_close_to_tell": 101}, "mean_difference": 0.0178, "mean_absolute_difference_as_percent_of_the_mean_size": 6.5, "mean_absolute_difference_in_changes_between_members_as_percent_of_their_mean_size": 12.4}, "r2SCAN+rVV10 against r2SCAN": {"on_each_member's_sign": {"agree": 43, "disagree": 0, "too_close_to_tell": 2}, "on_each_pair's_order": {"agree": 896, "disagree": 0, "too_close_to_tell": 94}, "mean_difference": 0.291, "mean_absolute_difference_as_percent_of_the_mean_size": 3.4, "mean_absolute_difference_in_changes_between_members_as_percent_of_their_mean_size": 4.4}}}]}